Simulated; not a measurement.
{"series": "Thermal ALD from Ir(CH2CHCH2)(CO)3 and O3", "what_changes": "the film or its face", "about": "These values are gathered from the members' own records, and the series may have further members that aren't given here. A pair of members is compared in the methods that have both. The methods disagree on it if two put it in opposite orders, each by more than any stated margin, and it's otherwise too close to tell if one is within that margin. Signs are counted likewise. A percentage is null where the mean size is within the margin. Agreement between methods doesn't show that they're right.", "quantities": [{"quantity": "the lowest temperature at which the film grows, limited or not, in K", "methods_and_checks": ["Our own mean-field simulations of thermal ALD on one face of the film, every 25 °C from 50 to 650 °C, with rate constants from plane-wave DFT: rev-vdW-DF2's structures and vibrations, and each functional's single points. Doses are 10 Pa of the precursor for 2 s and 100 Pa of each co-reactant for 10 s. optB88-vdW is close kin to rev-vdW-DF2, and RPBE has no dispersion, which can give a molecule a false barrier to landing. The model has only the film's own surface and buries free carbon only where a quantity says so, so it can miss the decomposition that ends a real window. It assumes that by-products never return, so that an uphill cycle can run, that a dose of Si or B limits itself, and that just one layer of a compound film can react in a cycle, and mixes freely. It also assumes that H and a co-reactant's own species don't crowd the precursor's, though in DFT's layers they do. Many windows rest on that, so a note gives rev-vdW-DF2's value with shared crowding where it differs. Each cycle has its own list of steps, whose choice can change a carbon-bearing precursor's growth hundreds of times, and decide whether there is any. A full layer can jam, since a step's products need their whole size in it, which can give a false lack of growth. Growth counts as the film's where it's near its composition, the precursor doesn't go on depositing with its residues, and no one foreign solid stays favoured, with over one atom a nm² of its foreign elements on the face, through all the doses (in unlimited growth, the precursor's) of the last cycle, or of most of the last ones where they swing. One usually is after some dose, so a real film may be impure. Growth doesn't count as self-limited where a longer dose of the precursor, or of a co-reactant with Al or Zn, was found to raise the deposit steeply, to several layers. All four functionals put every checked deposition from a halide, a carbonyl or RuO4 too far uphill, by about half of its enthalpy's mean size, so a lack of growth, or etching, may be false even where they agree. This model missed our pass mark against published processes (70% of each outcome right, and temperatures within 50 K, better than guessing their median and 75% in order). So did an earlier version, whose cases guided its changes. It ran at its own doses, on flat faces, and is fitted to no case, but wasn't built blind to any. Growth counted, self-limited or not, at any temperature that the paper tried, unless one foreign solid stayed favoured. The figures are rev-vdW-DF2's. Its new cases are too few for a pass. Of 6 processes that grew the metal, it grew it in 3, but all of those are just old cases with one more dose. In 6 that grew an oxide or a nitride, it grew no metal, but nothing else either. For 7 precursors, its temperatures of decomposition were a mean 219 K from the published ones (42% of the absolute temperature; +162 K with its sign), or 120 K (23%; +40 K) if their carbon can become graphite, against 85 K for guessing their median. Many of the published ones are only upper bounds, and one is disputed. On the old cases, which are no test of the changes, it grew the metal in 19 of the 24 that did (RPBE in 4, and rev-vdW-DF2 in 2 if every adsorbate crowds every other), and wrongly in 3 of the 11 that didn't. It was off by 78 K (16%; +58 K) in 18 lowest reported temperatures of growth, against 47 K for guessing, and by 267 K (50%; +255 K) in 8 of decomposition, or 126 K (24%; +37 K) with graphite, against 86 K. Temperatures outside 50 to 650 °C count as those ends, and without graphite 9 of the 15 precursors didn't decompose below 650 °C. Most of the processes that grew the metal burn the ligands of Ru, Rh or Ir, and none confirms the model's growth from a chloride, or of a silicide or an aluminide. The model also missed our pass mark on published processes for Co, Cu, Ni, Pt, W and four nitrides, with no silicide or aluminide among them. They were listed beforehand, but the model was then changed after runs on closely related cycles, and a few weren't calculated. In rev-vdW-DF2 it grew the metal in 13 of 15 that did (7 if every adsorbate crowds every other, and 4 in RPBE), though two of those were only a Cu precursor's own decomposition. The count stayed at 13 until more of nitrogen's steps were added, which made it 14, but that came after these results had been seen, so the gain is no test. It grew the metal in just 2 of 12 more that had been set aside as poorer tests. It grew a conducting nitride in 2 of 10 that did, and only from 450 °C. Of 28 that gave an oxide, another nitride or nothing, it wrongly grew the conductor in 11 (4 with that crowding), and nothing in 14. With O₂ or O₃ as the only co-reactant, all 12 processes of Co, Cu, Ni and W really gave oxides, but it gave the metal in 7. It was off by a mean 122 K (23% of the absolute temperature; +89 K with its sign) in 11 lowest reported temperatures of growth, most of all on the nitrides, against 79 K for guessing their median. In 11 temperatures of decomposition, many only bounds and none on Cu or Ni, it was off by 264 K (51%; +264 K), or 135 K (26%; +84 K) with graphite, against 66 K. Those figures count as 650 °C the 2 that didn't grow below that, and the 7 that didn't decompose (1 with graphite)."], "members": [{"member": "Ir(100)", "note": "None up to 923 K in RPBE. With shared crowding, 498 K. At 225 °C rev-vdW-DF2 favours solid C after Ir(CH2CHCH2)(CO)3, by 1.43 eV an atom; and IrO2 after O3, by 0.49 eV an atom. The model keeps such atoms on top, for another dose to remove, so a real film may be less pure, or that solid. As the precursor lands, a ligand already lets go of much of its hold on the metal, so its binding includes that, and its first barriers aren't those of the whole molecule. Whether a search finds such a form is partly chance, and can make similar precursors' binding differ by over 2 eV. The precursor's carbon has no sink in the model's main runs, so any that stays shuts the face, and limits the growth by assumption. A lack of deposition by the precursor alone, or a window's upper end, is therefore no sign that it's stable. In the other limit, if its carbon can also become graphite with no barrier, which may be too easy, the precursor alone first goes on depositing at 175 °C in rev-vdW-DF2. Only bare C atoms and chains become graphite, so any other fragments can jam the face, and delay that by over 100 K. IrO2 or IrO3 leaves as fast as its vapour pressure in the model allows at 325 to 650 °C in rev-vdW-DF2; 500 to 650 °C in r²SCAN+rVV10; 350 to 650 °C in optB88-vdW. That rate is an upper bound, and the pressure can be several powers of ten off, so any etching, onset or end of growth there is unsure. Up to 400 °C the film is etched as IrO3 in only some functionals (50 to 400 °C in RPBE), so that may be their error. At 50 °C that gas's vapour pressure is about 1e-21 Pa in rev-vdW-DF2, 1e-30 Pa in r²SCAN+rVV10, 1e-22 Pa in optB88-vdW and 1e2 Pa in RPBE.", "rev-vdW-DF2": 423.0, "r²SCAN+rVV10": 448.0, "optB88-vdW": 448.0}, {"member": "Ir(111)", "note": "Perhaps lower in rev-vdW-DF2, r²SCAN+rVV10, optB88-vdW and RPBE. With shared crowding, none. The model keeps such atoms on top, for another dose to remove, so a real film may be less pure, or that solid. The precursor's carbon has no sink in the model's main runs, so any that stays shuts the face, and limits the growth by assumption. A lack of deposition by the precursor alone, or a window's upper end, is therefore no sign that it's stable. In the other limit, if its carbon can also become graphite with no barrier, which may be too easy, the precursor alone first goes on depositing at 75 °C in rev-vdW-DF2. Only bare C atoms and chains become graphite, so any other fragments can jam the face, and delay that by over 100 K. IrO2 or IrO3 leaves as fast as its vapour pressure in the model allows at 325 to 350 and 425 to 650 °C in rev-vdW-DF2; 500 to 650 °C in r²SCAN+rVV10; 325 to 650 °C in optB88-vdW. That rate is an upper bound, and the pressure can be several powers of ten off, so any etching, onset or end of growth there is unsure. Only thresholds tell the two apart, so it may still rise in step with the dose. At 75 °C that gas's vapour pressure is about 1e-19 Pa in rev-vdW-DF2, 1e-27 Pa in r²SCAN+rVV10, 1e-20 Pa in optB88-vdW and 1e2 Pa in RPBE. Near or below the simulated amounts of O*, DFT's layers rebuild the face or react, so their saturation is unsure, and a real face may go on reacting."}, {"member": "Ir(211)", "note": "None up to 923 K in optB88-vdW and RPBE. Perhaps lower in r²SCAN+rVV10. With shared crowding, none. How much of it would form wasn't calculated. At 250 °C, in most or all of the last cycles, rev-vdW-DF2 favours solid C after Ir(CH2CHCH2)(CO)3, by 1.16 eV an atom; and IrO2 after O3, by 1.14 eV an atom. The model keeps such atoms on top, for another dose to remove, so a real film may be less pure, or that solid. In the model all sites are alike, and each fragment and top has the best place that was found, so on this face every site can act as the step's edge, and the terraces have no paths of their own. As the precursor lands, a ligand already lets go of much of its hold on the metal, so its binding includes that, and its first barriers aren't those of the whole molecule. Whether a search finds such a form is partly chance, and can make similar precursors' binding differ by over 2 eV. The precursor's carbon has no sink in the model's main runs, so any that stays shuts the face, and limits the growth by assumption. A lack of deposition by the precursor alone, or a window's upper end, is therefore no sign that it's stable. In the other limit, if its carbon can also become graphite with no barrier, which may be too easy, the precursor alone first goes on depositing at 50 °C in rev-vdW-DF2. Only bare C atoms and chains become graphite, so any other fragments can jam the face, and delay that by over 100 K. IrO2 or IrO3 leaves as fast as its vapour pressure in the model allows at 325 and 400 to 650 °C in rev-vdW-DF2; 500 to 650 °C in r²SCAN+rVV10; 325 to 650 °C in optB88-vdW; 75 °C in RPBE. That rate is an upper bound, and the pressure can be several powers of ten off, so any etching, onset or end of growth there is unsure. Growth counts as self-limited at 175 to 250 °C in rev-vdW-DF2; 175 to 250 °C in optB88-vdW, though it's unlimited at a lower temperature. Only thresholds tell the two apart, so it may still rise in step with the dose. At 225 °C in rev-vdW-DF2; 250 °C in r²SCAN+rVV10 the cycles don't settle, but swing, and their mean is given. Such swings need the model's uniform layer, and may not be real. Up to 400 °C the film is etched as IrO3 in only some functionals (50 to 400 °C in RPBE), so that may be their error. At 50 °C that gas's vapour pressure is about 1e-21 Pa in rev-vdW-DF2, 1e-30 Pa in r²SCAN+rVV10, 1e-22 Pa in optB88-vdW and 1e2 Pa in RPBE. In rev-vdW-DF2 at 50 to 100 and 175 to 475 °C the cycles leave over 1.5 units of adsorbed oxide on each nm². It's crowded by its footprint, a rough rule on which the growth can depend strongly. Near or below the simulated amounts of O*, DFT's layers rebuild the face or react, so their saturation is unsure, and a real face may go on reacting.", "rev-vdW-DF2": 498.0}]}, {"quantity": "the lowest temperature at which the precursor by itself goes on depositing its metal, or a carbide, nitride, oxide or phosphide of it, in K", "methods_and_checks": ["Our own mean-field simulations of thermal ALD on one face of the film, every 25 °C from 50 to 650 °C, with rate constants from plane-wave DFT: rev-vdW-DF2's structures and vibrations, and each functional's single points. Doses are 10 Pa of the precursor for 2 s and 100 Pa of each co-reactant for 10 s. optB88-vdW is close kin to rev-vdW-DF2, and RPBE has no dispersion, which can give a molecule a false barrier to landing. The model has only the film's own surface and buries free carbon only where a quantity says so, so it can miss the decomposition that ends a real window. It assumes that by-products never return, so that an uphill cycle can run, that a dose of Si or B limits itself, and that just one layer of a compound film can react in a cycle, and mixes freely. It also assumes that H and a co-reactant's own species don't crowd the precursor's, though in DFT's layers they do. Many windows rest on that, so a note gives rev-vdW-DF2's value with shared crowding where it differs. Each cycle has its own list of steps, whose choice can change a carbon-bearing precursor's growth hundreds of times, and decide whether there is any. A full layer can jam, since a step's products need their whole size in it, which can give a false lack of growth. Growth counts as the film's where it's near its composition, the precursor doesn't go on depositing with its residues, and no one foreign solid stays favoured, with over one atom a nm² of its foreign elements on the face, through all the doses (in unlimited growth, the precursor's) of the last cycle, or of most of the last ones where they swing. One usually is after some dose, so a real film may be impure. Growth doesn't count as self-limited where a longer dose of the precursor, or of a co-reactant with Al or Zn, was found to raise the deposit steeply, to several layers. All four functionals put every checked deposition from a halide, a carbonyl or RuO4 too far uphill, by about half of its enthalpy's mean size, so a lack of growth, or etching, may be false even where they agree. This model missed our pass mark against published processes (70% of each outcome right, and temperatures within 50 K, better than guessing their median and 75% in order). So did an earlier version, whose cases guided its changes. It ran at its own doses, on flat faces, and is fitted to no case, but wasn't built blind to any. Growth counted, self-limited or not, at any temperature that the paper tried, unless one foreign solid stayed favoured. The figures are rev-vdW-DF2's. Its new cases are too few for a pass. Of 6 processes that grew the metal, it grew it in 3, but all of those are just old cases with one more dose. In 6 that grew an oxide or a nitride, it grew no metal, but nothing else either. For 7 precursors, its temperatures of decomposition were a mean 219 K from the published ones (42% of the absolute temperature; +162 K with its sign), or 120 K (23%; +40 K) if their carbon can become graphite, against 85 K for guessing their median. Many of the published ones are only upper bounds, and one is disputed. On the old cases, which are no test of the changes, it grew the metal in 19 of the 24 that did (RPBE in 4, and rev-vdW-DF2 in 2 if every adsorbate crowds every other), and wrongly in 3 of the 11 that didn't. It was off by 78 K (16%; +58 K) in 18 lowest reported temperatures of growth, against 47 K for guessing, and by 267 K (50%; +255 K) in 8 of decomposition, or 126 K (24%; +37 K) with graphite, against 86 K. Temperatures outside 50 to 650 °C count as those ends, and without graphite 9 of the 15 precursors didn't decompose below 650 °C. Most of the processes that grew the metal burn the ligands of Ru, Rh or Ir, and none confirms the model's growth from a chloride, or of a silicide or an aluminide. The model also missed our pass mark on published processes for Co, Cu, Ni, Pt, W and four nitrides, with no silicide or aluminide among them. They were listed beforehand, but the model was then changed after runs on closely related cycles, and a few weren't calculated. In rev-vdW-DF2 it grew the metal in 13 of 15 that did (7 if every adsorbate crowds every other, and 4 in RPBE), though two of those were only a Cu precursor's own decomposition. The count stayed at 13 until more of nitrogen's steps were added, which made it 14, but that came after these results had been seen, so the gain is no test. It grew the metal in just 2 of 12 more that had been set aside as poorer tests. It grew a conducting nitride in 2 of 10 that did, and only from 450 °C. Of 28 that gave an oxide, another nitride or nothing, it wrongly grew the conductor in 11 (4 with that crowding), and nothing in 14. With O₂ or O₃ as the only co-reactant, all 12 processes of Co, Cu, Ni and W really gave oxides, but it gave the metal in 7. It was off by a mean 122 K (23% of the absolute temperature; +89 K with its sign) in 11 lowest reported temperatures of growth, most of all on the nitrides, against 79 K for guessing their median. In 11 temperatures of decomposition, many only bounds and none on Cu or Ni, it was off by 264 K (51%; +264 K), or 135 K (26%; +84 K) with graphite, against 66 K. Those figures count as 650 °C the 2 that didn't grow below that, and the 7 that didn't decompose (1 with graphite)."], "members": [{"member": "Ir(100)", "note": "No temperature can be given in RPBE. As the precursor lands, a ligand already lets go of much of its hold on the metal, so its binding includes that, and its first barriers aren't those of the whole molecule. Whether a search finds such a form is partly chance, and can make similar precursors' binding differ by over 2 eV. The precursor's carbon has no sink in the model's main runs, so any that stays shuts the face, and limits the growth by assumption. A lack of deposition by the precursor alone, or a window's upper end, is therefore no sign that it's stable. In the other limit, if its carbon can also become graphite with no barrier, which may be too easy, the precursor alone first goes on depositing at 175 °C in rev-vdW-DF2. Only bare C atoms and chains become graphite, so any other fragments can jam the face, and delay that by over 100 K.", "rev-vdW-DF2": 523.0, "r²SCAN+rVV10": 548.0, "optB88-vdW": 473.0}, {"member": "Ir(111)", "note": "With shared crowding, 373 K. The precursor's carbon has no sink in the model's main runs, so any that stays shuts the face, and limits the growth by assumption. A lack of deposition by the precursor alone, or a window's upper end, is therefore no sign that it's stable. In the other limit, if its carbon can also become graphite with no barrier, which may be too easy, the precursor alone first goes on depositing at 75 °C in rev-vdW-DF2. Only bare C atoms and chains become graphite, so any other fragments can jam the face, and delay that by over 100 K. Near or below the simulated amounts of O*, DFT's layers rebuild the face or react, so their saturation is unsure, and a real face may go on reacting.", "rev-vdW-DF2": 348.0, "r²SCAN+rVV10": 373.0, "optB88-vdW": 348.0, "RPBE": 473.0}, {"member": "Ir(211)", "note": "Perhaps lower in rev-vdW-DF2 and optB88-vdW. With shared crowding, 348 K. In the model all sites are alike, and each fragment and top has the best place that was found, so on this face every site can act as the step's edge, and the terraces have no paths of their own. As the precursor lands, a ligand already lets go of much of its hold on the metal, so its binding includes that, and its first barriers aren't those of the whole molecule. Whether a search finds such a form is partly chance, and can make similar precursors' binding differ by over 2 eV. The precursor's carbon has no sink in the model's main runs, so any that stays shuts the face, and limits the growth by assumption. A lack of deposition by the precursor alone, or a window's upper end, is therefore no sign that it's stable. In the other limit, if its carbon can also become graphite with no barrier, which may be too easy, the precursor alone first goes on depositing at 50 °C in rev-vdW-DF2. Only bare C atoms and chains become graphite, so any other fragments can jam the face, and delay that by over 100 K. Near or below the simulated amounts of O*, DFT's layers rebuild the face or react, so their saturation is unsure, and a real face may go on reacting.", "r²SCAN+rVV10": 348.0, "RPBE": 498.0}]}, {"quantity": "the lowest temperature at which one dose of the precursor by itself leaves a C atom a nm² in broken ligands, in K", "methods_and_checks": ["Our own mean-field simulations of thermal ALD on one face of the film, every 25 °C from 50 to 650 °C, with rate constants from plane-wave DFT: rev-vdW-DF2's structures and vibrations, and each functional's single points. Doses are 10 Pa of the precursor for 2 s and 100 Pa of each co-reactant for 10 s. optB88-vdW is close kin to rev-vdW-DF2, and RPBE has no dispersion, which can give a molecule a false barrier to landing. The model has only the film's own surface and buries free carbon only where a quantity says so, so it can miss the decomposition that ends a real window. It assumes that by-products never return, so that an uphill cycle can run, that a dose of Si or B limits itself, and that just one layer of a compound film can react in a cycle, and mixes freely. It also assumes that H and a co-reactant's own species don't crowd the precursor's, though in DFT's layers they do. Many windows rest on that, so a note gives rev-vdW-DF2's value with shared crowding where it differs. Each cycle has its own list of steps, whose choice can change a carbon-bearing precursor's growth hundreds of times, and decide whether there is any. A full layer can jam, since a step's products need their whole size in it, which can give a false lack of growth. Growth counts as the film's where it's near its composition, the precursor doesn't go on depositing with its residues, and no one foreign solid stays favoured, with over one atom a nm² of its foreign elements on the face, through all the doses (in unlimited growth, the precursor's) of the last cycle, or of most of the last ones where they swing. One usually is after some dose, so a real film may be impure. Growth doesn't count as self-limited where a longer dose of the precursor, or of a co-reactant with Al or Zn, was found to raise the deposit steeply, to several layers. All four functionals put every checked deposition from a halide, a carbonyl or RuO4 too far uphill, by about half of its enthalpy's mean size, so a lack of growth, or etching, may be false even where they agree. This model missed our pass mark against published processes (70% of each outcome right, and temperatures within 50 K, better than guessing their median and 75% in order). So did an earlier version, whose cases guided its changes. It ran at its own doses, on flat faces, and is fitted to no case, but wasn't built blind to any. Growth counted, self-limited or not, at any temperature that the paper tried, unless one foreign solid stayed favoured. The figures are rev-vdW-DF2's. Its new cases are too few for a pass. Of 6 processes that grew the metal, it grew it in 3, but all of those are just old cases with one more dose. In 6 that grew an oxide or a nitride, it grew no metal, but nothing else either. For 7 precursors, its temperatures of decomposition were a mean 219 K from the published ones (42% of the absolute temperature; +162 K with its sign), or 120 K (23%; +40 K) if their carbon can become graphite, against 85 K for guessing their median. Many of the published ones are only upper bounds, and one is disputed. On the old cases, which are no test of the changes, it grew the metal in 19 of the 24 that did (RPBE in 4, and rev-vdW-DF2 in 2 if every adsorbate crowds every other), and wrongly in 3 of the 11 that didn't. It was off by 78 K (16%; +58 K) in 18 lowest reported temperatures of growth, against 47 K for guessing, and by 267 K (50%; +255 K) in 8 of decomposition, or 126 K (24%; +37 K) with graphite, against 86 K. Temperatures outside 50 to 650 °C count as those ends, and without graphite 9 of the 15 precursors didn't decompose below 650 °C. Most of the processes that grew the metal burn the ligands of Ru, Rh or Ir, and none confirms the model's growth from a chloride, or of a silicide or an aluminide. The model also missed our pass mark on published processes for Co, Cu, Ni, Pt, W and four nitrides, with no silicide or aluminide among them. They were listed beforehand, but the model was then changed after runs on closely related cycles, and a few weren't calculated. In rev-vdW-DF2 it grew the metal in 13 of 15 that did (7 if every adsorbate crowds every other, and 4 in RPBE), though two of those were only a Cu precursor's own decomposition. The count stayed at 13 until more of nitrogen's steps were added, which made it 14, but that came after these results had been seen, so the gain is no test. It grew the metal in just 2 of 12 more that had been set aside as poorer tests. It grew a conducting nitride in 2 of 10 that did, and only from 450 °C. Of 28 that gave an oxide, another nitride or nothing, it wrongly grew the conductor in 11 (4 with that crowding), and nothing in 14. With O₂ or O₃ as the only co-reactant, all 12 processes of Co, Cu, Ni and W really gave oxides, but it gave the metal in 7. It was off by a mean 122 K (23% of the absolute temperature; +89 K with its sign) in 11 lowest reported temperatures of growth, most of all on the nitrides, against 79 K for guessing their median. In 11 temperatures of decomposition, many only bounds and none on Cu or Ni, it was off by 264 K (51%; +264 K), or 135 K (26%; +84 K) with graphite, against 66 K. Those figures count as 650 °C the 2 that didn't grow below that, and the 7 that didn't decompose (1 with graphite)."], "members": [{"member": "Ir(100)", "note": "Perhaps lower in rev-vdW-DF2, r²SCAN+rVV10, optB88-vdW and RPBE. As the precursor lands, a ligand already lets go of much of its hold on the metal, so its binding includes that, and its first barriers aren't those of the whole molecule. Whether a search finds such a form is partly chance, and can make similar precursors' binding differ by over 2 eV. The precursor's carbon has no sink in the model's main runs, so any that stays shuts the face, and limits the growth by assumption. A lack of deposition by the precursor alone, or a window's upper end, is therefore no sign that it's stable. In the other limit, if its carbon can also become graphite with no barrier, which may be too easy, the precursor alone first goes on depositing at 175 °C in rev-vdW-DF2. Only bare C atoms and chains become graphite, so any other fragments can jam the face, and delay that by over 100 K."}, {"member": "Ir(111)", "note": "Perhaps lower in rev-vdW-DF2, r²SCAN+rVV10 and optB88-vdW. With shared crowding, 398 K. The precursor's carbon has no sink in the model's main runs, so any that stays shuts the face, and limits the growth by assumption. A lack of deposition by the precursor alone, or a window's upper end, is therefore no sign that it's stable. In the other limit, if its carbon can also become graphite with no barrier, which may be too easy, the precursor alone first goes on depositing at 75 °C in rev-vdW-DF2. Only bare C atoms and chains become graphite, so any other fragments can jam the face, and delay that by over 100 K. Near or below the simulated amounts of O*, DFT's layers rebuild the face or react, so their saturation is unsure, and a real face may go on reacting.", "RPBE": 498.0}, {"member": "Ir(211)", "note": "Perhaps lower in RPBE. In the model all sites are alike, and each fragment and top has the best place that was found, so on this face every site can act as the step's edge, and the terraces have no paths of their own. As the precursor lands, a ligand already lets go of much of its hold on the metal, so its binding includes that, and its first barriers aren't those of the whole molecule. Whether a search finds such a form is partly chance, and can make similar precursors' binding differ by over 2 eV. The precursor's carbon has no sink in the model's main runs, so any that stays shuts the face, and limits the growth by assumption. A lack of deposition by the precursor alone, or a window's upper end, is therefore no sign that it's stable. In the other limit, if its carbon can also become graphite with no barrier, which may be too easy, the precursor alone first goes on depositing at 50 °C in rev-vdW-DF2. Only bare C atoms and chains become graphite, so any other fragments can jam the face, and delay that by over 100 K. Near or below the simulated amounts of O*, DFT's layers rebuild the face or react, so their saturation is unsure, and a real face may go on reacting.", "rev-vdW-DF2": 373.0, "r²SCAN+rVV10": 348.0, "optB88-vdW": 398.0}]}, {"quantity": "the lowest temperature at which the precursor by itself goes on depositing if its carbon can also become graphite with no barrier, in K", "methods_and_checks": ["Our own mean-field simulations of thermal ALD on one face of the film, every 25 °C from 50 to 650 °C, with rate constants from plane-wave DFT: rev-vdW-DF2's structures and vibrations, and each functional's single points. Doses are 10 Pa of the precursor for 2 s and 100 Pa of each co-reactant for 10 s. optB88-vdW is close kin to rev-vdW-DF2, and RPBE has no dispersion, which can give a molecule a false barrier to landing. The model has only the film's own surface and buries free carbon only where a quantity says so, so it can miss the decomposition that ends a real window. It assumes that by-products never return, so that an uphill cycle can run, that a dose of Si or B limits itself, and that just one layer of a compound film can react in a cycle, and mixes freely. It also assumes that H and a co-reactant's own species don't crowd the precursor's, though in DFT's layers they do. Many windows rest on that, so a note gives rev-vdW-DF2's value with shared crowding where it differs. Each cycle has its own list of steps, whose choice can change a carbon-bearing precursor's growth hundreds of times, and decide whether there is any. A full layer can jam, since a step's products need their whole size in it, which can give a false lack of growth. Growth counts as the film's where it's near its composition, the precursor doesn't go on depositing with its residues, and no one foreign solid stays favoured, with over one atom a nm² of its foreign elements on the face, through all the doses (in unlimited growth, the precursor's) of the last cycle, or of most of the last ones where they swing. One usually is after some dose, so a real film may be impure. Growth doesn't count as self-limited where a longer dose of the precursor, or of a co-reactant with Al or Zn, was found to raise the deposit steeply, to several layers. All four functionals put every checked deposition from a halide, a carbonyl or RuO4 too far uphill, by about half of its enthalpy's mean size, so a lack of growth, or etching, may be false even where they agree. This model missed our pass mark against published processes (70% of each outcome right, and temperatures within 50 K, better than guessing their median and 75% in order). So did an earlier version, whose cases guided its changes. It ran at its own doses, on flat faces, and is fitted to no case, but wasn't built blind to any. Growth counted, self-limited or not, at any temperature that the paper tried, unless one foreign solid stayed favoured. The figures are rev-vdW-DF2's. Its new cases are too few for a pass. Of 6 processes that grew the metal, it grew it in 3, but all of those are just old cases with one more dose. In 6 that grew an oxide or a nitride, it grew no metal, but nothing else either. For 7 precursors, its temperatures of decomposition were a mean 219 K from the published ones (42% of the absolute temperature; +162 K with its sign), or 120 K (23%; +40 K) if their carbon can become graphite, against 85 K for guessing their median. Many of the published ones are only upper bounds, and one is disputed. On the old cases, which are no test of the changes, it grew the metal in 19 of the 24 that did (RPBE in 4, and rev-vdW-DF2 in 2 if every adsorbate crowds every other), and wrongly in 3 of the 11 that didn't. It was off by 78 K (16%; +58 K) in 18 lowest reported temperatures of growth, against 47 K for guessing, and by 267 K (50%; +255 K) in 8 of decomposition, or 126 K (24%; +37 K) with graphite, against 86 K. Temperatures outside 50 to 650 °C count as those ends, and without graphite 9 of the 15 precursors didn't decompose below 650 °C. Most of the processes that grew the metal burn the ligands of Ru, Rh or Ir, and none confirms the model's growth from a chloride, or of a silicide or an aluminide. The model also missed our pass mark on published processes for Co, Cu, Ni, Pt, W and four nitrides, with no silicide or aluminide among them. They were listed beforehand, but the model was then changed after runs on closely related cycles, and a few weren't calculated. In rev-vdW-DF2 it grew the metal in 13 of 15 that did (7 if every adsorbate crowds every other, and 4 in RPBE), though two of those were only a Cu precursor's own decomposition. The count stayed at 13 until more of nitrogen's steps were added, which made it 14, but that came after these results had been seen, so the gain is no test. It grew the metal in just 2 of 12 more that had been set aside as poorer tests. It grew a conducting nitride in 2 of 10 that did, and only from 450 °C. Of 28 that gave an oxide, another nitride or nothing, it wrongly grew the conductor in 11 (4 with that crowding), and nothing in 14. With O₂ or O₃ as the only co-reactant, all 12 processes of Co, Cu, Ni and W really gave oxides, but it gave the metal in 7. It was off by a mean 122 K (23% of the absolute temperature; +89 K with its sign) in 11 lowest reported temperatures of growth, most of all on the nitrides, against 79 K for guessing their median. In 11 temperatures of decomposition, many only bounds and none on Cu or Ni, it was off by 264 K (51%; +264 K), or 135 K (26%; +84 K) with graphite, against 66 K. Those figures count as 650 °C the 2 that didn't grow below that, and the 7 that didn't decompose (1 with graphite)."], "members": [{"member": "Ir(100)", "note": "With shared crowding, 498 K. As the precursor lands, a ligand already lets go of much of its hold on the metal, so its binding includes that, and its first barriers aren't those of the whole molecule. Whether a search finds such a form is partly chance, and can make similar precursors' binding differ by over 2 eV. The precursor's carbon has no sink in the model's main runs, so any that stays shuts the face, and limits the growth by assumption. A lack of deposition by the precursor alone, or a window's upper end, is therefore no sign that it's stable. In the other limit, if its carbon can also become graphite with no barrier, which may be too easy, the precursor alone first goes on depositing at 175 °C in rev-vdW-DF2. Only bare C atoms and chains become graphite, so any other fragments can jam the face, and delay that by over 100 K.", "rev-vdW-DF2": 448.0, "r²SCAN+rVV10": 448.0, "optB88-vdW": 448.0, "RPBE": 423.0}, {"member": "Ir(111)", "note": "With shared crowding, 373 K. The precursor's carbon has no sink in the model's main runs, so any that stays shuts the face, and limits the growth by assumption. A lack of deposition by the precursor alone, or a window's upper end, is therefore no sign that it's stable. In the other limit, if its carbon can also become graphite with no barrier, which may be too easy, the precursor alone first goes on depositing at 75 °C in rev-vdW-DF2. Only bare C atoms and chains become graphite, so any other fragments can jam the face, and delay that by over 100 K. Near or below the simulated amounts of O*, DFT's layers rebuild the face or react, so their saturation is unsure, and a real face may go on reacting.", "rev-vdW-DF2": 348.0, "r²SCAN+rVV10": 373.0, "optB88-vdW": 348.0, "RPBE": 473.0}, {"member": "Ir(211)", "note": "Perhaps lower in rev-vdW-DF2 and optB88-vdW. With shared crowding, 348 K. In the model all sites are alike, and each fragment and top has the best place that was found, so on this face every site can act as the step's edge, and the terraces have no paths of their own. As the precursor lands, a ligand already lets go of much of its hold on the metal, so its binding includes that, and its first barriers aren't those of the whole molecule. Whether a search finds such a form is partly chance, and can make similar precursors' binding differ by over 2 eV. The precursor's carbon has no sink in the model's main runs, so any that stays shuts the face, and limits the growth by assumption. A lack of deposition by the precursor alone, or a window's upper end, is therefore no sign that it's stable. In the other limit, if its carbon can also become graphite with no barrier, which may be too easy, the precursor alone first goes on depositing at 50 °C in rev-vdW-DF2. Only bare C atoms and chains become graphite, so any other fragments can jam the face, and delay that by over 100 K. Near or below the simulated amounts of O*, DFT's layers rebuild the face or react, so their saturation is unsure, and a real face may go on reacting.", "r²SCAN+rVV10": 348.0, "RPBE": 498.0}]}, {"quantity": "the width of the film's window of self-limited growth up to 400 °C, in K (25 for each temperature in it)", "methods_and_checks": ["Our own mean-field simulations of thermal ALD on one face of the film, every 25 °C from 50 to 650 °C, with rate constants from plane-wave DFT: rev-vdW-DF2's structures and vibrations, and each functional's single points. Doses are 10 Pa of the precursor for 2 s and 100 Pa of each co-reactant for 10 s. optB88-vdW is close kin to rev-vdW-DF2, and RPBE has no dispersion, which can give a molecule a false barrier to landing. The model has only the film's own surface and buries free carbon only where a quantity says so, so it can miss the decomposition that ends a real window. It assumes that by-products never return, so that an uphill cycle can run, that a dose of Si or B limits itself, and that just one layer of a compound film can react in a cycle, and mixes freely. It also assumes that H and a co-reactant's own species don't crowd the precursor's, though in DFT's layers they do. Many windows rest on that, so a note gives rev-vdW-DF2's value with shared crowding where it differs. Each cycle has its own list of steps, whose choice can change a carbon-bearing precursor's growth hundreds of times, and decide whether there is any. A full layer can jam, since a step's products need their whole size in it, which can give a false lack of growth. Growth counts as the film's where it's near its composition, the precursor doesn't go on depositing with its residues, and no one foreign solid stays favoured, with over one atom a nm² of its foreign elements on the face, through all the doses (in unlimited growth, the precursor's) of the last cycle, or of most of the last ones where they swing. One usually is after some dose, so a real film may be impure. Growth doesn't count as self-limited where a longer dose of the precursor, or of a co-reactant with Al or Zn, was found to raise the deposit steeply, to several layers. All four functionals put every checked deposition from a halide, a carbonyl or RuO4 too far uphill, by about half of its enthalpy's mean size, so a lack of growth, or etching, may be false even where they agree. This model missed our pass mark against published processes (70% of each outcome right, and temperatures within 50 K, better than guessing their median and 75% in order). So did an earlier version, whose cases guided its changes. It ran at its own doses, on flat faces, and is fitted to no case, but wasn't built blind to any. Growth counted, self-limited or not, at any temperature that the paper tried, unless one foreign solid stayed favoured. The figures are rev-vdW-DF2's. Its new cases are too few for a pass. Of 6 processes that grew the metal, it grew it in 3, but all of those are just old cases with one more dose. In 6 that grew an oxide or a nitride, it grew no metal, but nothing else either. For 7 precursors, its temperatures of decomposition were a mean 219 K from the published ones (42% of the absolute temperature; +162 K with its sign), or 120 K (23%; +40 K) if their carbon can become graphite, against 85 K for guessing their median. Many of the published ones are only upper bounds, and one is disputed. On the old cases, which are no test of the changes, it grew the metal in 19 of the 24 that did (RPBE in 4, and rev-vdW-DF2 in 2 if every adsorbate crowds every other), and wrongly in 3 of the 11 that didn't. It was off by 78 K (16%; +58 K) in 18 lowest reported temperatures of growth, against 47 K for guessing, and by 267 K (50%; +255 K) in 8 of decomposition, or 126 K (24%; +37 K) with graphite, against 86 K. Temperatures outside 50 to 650 °C count as those ends, and without graphite 9 of the 15 precursors didn't decompose below 650 °C. Most of the processes that grew the metal burn the ligands of Ru, Rh or Ir, and none confirms the model's growth from a chloride, or of a silicide or an aluminide. The model also missed our pass mark on published processes for Co, Cu, Ni, Pt, W and four nitrides, with no silicide or aluminide among them. They were listed beforehand, but the model was then changed after runs on closely related cycles, and a few weren't calculated. In rev-vdW-DF2 it grew the metal in 13 of 15 that did (7 if every adsorbate crowds every other, and 4 in RPBE), though two of those were only a Cu precursor's own decomposition. The count stayed at 13 until more of nitrogen's steps were added, which made it 14, but that came after these results had been seen, so the gain is no test. It grew the metal in just 2 of 12 more that had been set aside as poorer tests. It grew a conducting nitride in 2 of 10 that did, and only from 450 °C. Of 28 that gave an oxide, another nitride or nothing, it wrongly grew the conductor in 11 (4 with that crowding), and nothing in 14. With O₂ or O₃ as the only co-reactant, all 12 processes of Co, Cu, Ni and W really gave oxides, but it gave the metal in 7. It was off by a mean 122 K (23% of the absolute temperature; +89 K with its sign) in 11 lowest reported temperatures of growth, most of all on the nitrides, against 79 K for guessing their median. In 11 temperatures of decomposition, many only bounds and none on Cu or Ni, it was off by 264 K (51%; +264 K), or 135 K (26%; +84 K) with graphite, against 66 K. Those figures count as 650 °C the 2 that didn't grow below that, and the 7 that didn't decompose (1 with graphite)."], "members": [{"member": "Ir(100)", "note": "With shared crowding, 75 K. The precursor's own deposition leaves 25 K of rev-vdW-DF2's window if its carbon can also become graphite with no barrier. At 225 °C rev-vdW-DF2 favours solid C after Ir(CH2CHCH2)(CO)3, by 1.43 eV an atom; and IrO2 after O3, by 0.49 eV an atom. The model keeps such atoms on top, for another dose to remove, so a real film may be less pure, or that solid. As the precursor lands, a ligand already lets go of much of its hold on the metal, so its binding includes that, and its first barriers aren't those of the whole molecule. Whether a search finds such a form is partly chance, and can make similar precursors' binding differ by over 2 eV. The precursor's carbon has no sink in the model's main runs, so any that stays shuts the face, and limits the growth by assumption. A lack of deposition by the precursor alone, or a window's upper end, is therefore no sign that it's stable. In the other limit, if its carbon can also become graphite with no barrier, which may be too easy, the precursor alone first goes on depositing at 175 °C in rev-vdW-DF2. Only bare C atoms and chains become graphite, so any other fragments can jam the face, and delay that by over 100 K. IrO2 or IrO3 leaves as fast as its vapour pressure in the model allows at 325 to 650 °C in rev-vdW-DF2; 500 to 650 °C in r²SCAN+rVV10; 350 to 650 °C in optB88-vdW. That rate is an upper bound, and the pressure can be several powers of ten off, so any etching, onset or end of growth there is unsure. Up to 400 °C the film is etched as IrO3 in only some functionals (50 to 400 °C in RPBE), so that may be their error. At 50 °C that gas's vapour pressure is about 1e-21 Pa in rev-vdW-DF2, 1e-30 Pa in r²SCAN+rVV10, 1e-22 Pa in optB88-vdW and 1e2 Pa in RPBE.", "RPBE": 0.0}, {"member": "Ir(111)", "note": "With shared crowding, 0 K. The precursor's own deposition leaves 100 K of rev-vdW-DF2's window if its carbon can also become graphite with no barrier. The model keeps such atoms on top, for another dose to remove, so a real film may be less pure, or that solid. The precursor's carbon has no sink in the model's main runs, so any that stays shuts the face, and limits the growth by assumption. A lack of deposition by the precursor alone, or a window's upper end, is therefore no sign that it's stable. In the other limit, if its carbon can also become graphite with no barrier, which may be too easy, the precursor alone first goes on depositing at 75 °C in rev-vdW-DF2. Only bare C atoms and chains become graphite, so any other fragments can jam the face, and delay that by over 100 K. IrO2 or IrO3 leaves as fast as its vapour pressure in the model allows at 325 to 350 and 425 to 650 °C in rev-vdW-DF2; 500 to 650 °C in r²SCAN+rVV10; 325 to 650 °C in optB88-vdW. That rate is an upper bound, and the pressure can be several powers of ten off, so any etching, onset or end of growth there is unsure. Only thresholds tell the two apart, so it may still rise in step with the dose. At 75 °C that gas's vapour pressure is about 1e-19 Pa in rev-vdW-DF2, 1e-27 Pa in r²SCAN+rVV10, 1e-20 Pa in optB88-vdW and 1e2 Pa in RPBE. Near or below the simulated amounts of O*, DFT's layers rebuild the face or react, so their saturation is unsure, and a real face may go on reacting."}, {"member": "Ir(211)", "note": "With shared crowding, 0 K. At 250 °C, in most or all of the last cycles, rev-vdW-DF2 favours solid C after Ir(CH2CHCH2)(CO)3, by 1.16 eV an atom; and IrO2 after O3, by 1.14 eV an atom. The model keeps such atoms on top, for another dose to remove, so a real film may be less pure, or that solid. In the model all sites are alike, and each fragment and top has the best place that was found, so on this face every site can act as the step's edge, and the terraces have no paths of their own. As the precursor lands, a ligand already lets go of much of its hold on the metal, so its binding includes that, and its first barriers aren't those of the whole molecule. Whether a search finds such a form is partly chance, and can make similar precursors' binding differ by over 2 eV. The precursor's carbon has no sink in the model's main runs, so any that stays shuts the face, and limits the growth by assumption. A lack of deposition by the precursor alone, or a window's upper end, is therefore no sign that it's stable. In the other limit, if its carbon can also become graphite with no barrier, which may be too easy, the precursor alone first goes on depositing at 50 °C in rev-vdW-DF2. Only bare C atoms and chains become graphite, so any other fragments can jam the face, and delay that by over 100 K. IrO2 or IrO3 leaves as fast as its vapour pressure in the model allows at 325 and 400 to 650 °C in rev-vdW-DF2; 500 to 650 °C in r²SCAN+rVV10; 325 to 650 °C in optB88-vdW; 75 °C in RPBE. That rate is an upper bound, and the pressure can be several powers of ten off, so any etching, onset or end of growth there is unsure. Growth counts as self-limited at 175 to 250 °C in rev-vdW-DF2; 175 to 250 °C in optB88-vdW, though it's unlimited at a lower temperature. Only thresholds tell the two apart, so it may still rise in step with the dose. At 225 °C in rev-vdW-DF2; 250 °C in r²SCAN+rVV10 the cycles don't settle, but swing, and their mean is given. Such swings need the model's uniform layer, and may not be real. Up to 400 °C the film is etched as IrO3 in only some functionals (50 to 400 °C in RPBE), so that may be their error. At 50 °C that gas's vapour pressure is about 1e-21 Pa in rev-vdW-DF2, 1e-30 Pa in r²SCAN+rVV10, 1e-22 Pa in optB88-vdW and 1e2 Pa in RPBE. In rev-vdW-DF2 at 50 to 100 and 175 to 475 °C the cycles leave over 1.5 units of adsorbed oxide on each nm². It's crowded by its footprint, a rough rule on which the growth can depend strongly. Near or below the simulated amounts of O*, DFT's layers rebuild the face or react, so their saturation is unsure, and a real face may go on reacting.", "rev-vdW-DF2": 50.0, "optB88-vdW": 0.0, "RPBE": 0.0}]}]}